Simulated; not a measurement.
{"reaction": "TiCl4 + SiH3N(CH3)2 → Ti(N(CH3)2)Cl3 + SiH3Cl", "what": "Exchange of ligands in the gas: Cl on Ti changes places with N(CH3)2 on the Si of SiH3N(CH3)2.", "about": "One reaction of two uncharged molecules in the gas. The first is a precursor for atomic layer or chemical vapour deposition, a fragment of one or the product of its earlier exchanges, and the other a co-reactant, etchant, by-product or radical that it may meet. Such reactions run where doses overlap, and are only analogues of those on a surface. The reaction was listed by rule, so the same pair may react faster in another way, and its molecules may never have been made. Each is taken as a monomer, though some, such as BH3 and many of Al's, dimerise. Formulas show which atoms are joined, and no multiple bonds.", "method": {"program": "PySCF 2.15.1, in Gaussian basis sets with density fitting. Elements beyond Kr have scalar-relativistic core potentials, and lighter ones no relativity.", "search": "The learned potential OrbMol-v2 searched each molecule's shapes, conformers and spins. It sought the path from random guesses with the bonds half made, and by drawing the free molecules together, and followed each saddle down on both sides. Isomers of one complex are taken to interconvert freely.", "structures": "The lowest few forms of each molecule and the lowest path's saddles were relaxed in ωB97X-D3(BJ), in def2-TZVP with def2-SVP on C and H. So were that path's intermediates, and the reactants' complex and the deepest one where the potential binds them by over 34 kJ/mol, in one whole spin. That functional also gave the harmonic vibrations (by finite differences), the dipoles, the Mayer bond orders and the Hirshfeld charges, whose free atoms are spherical, spin-restricted Hartree–Fock ones.", "energies": "Single points on those structures in def2-TZVPD, with no counterpoise correction. ωB97M-V is the main method, and each molecule has the spin that is lowest in it. Open shells are unrestricted, and so is a singlet saddle, pair's complex or molecule with a partly filled d shell, where ωB97X-D3(BJ) finds that lower. Those states were tested for stability only in that functional, from which the others start. The d⁰ molecules of Cr, Ru and Os were tested too, unless a doubt says otherwise, but are taken as open shells only where all four functionals prefer that by 8 kJ/mol or more, since exact exchange favours it. Other singlet molecules are restricted and untested. r²SCAN has no exact exchange, and usually puts barriers too low. Spin–orbit coupling is left out, but for the levels of free O, OH and halogen atoms, which are from separate first-order PBE0 runs in our DFT code.", "CCSD(T)": "On restricted Hartree–Fock orbitals with a frozen core, in def2-TZVPP, plus MP2's change on going to def2-QZVPP. It isn't extrapolated to a complete basis. Transition metals' outer s and p shells, and the d shells of Ga to Br and In to I, are correlated in these valence bases with no counterpoise correction, which overbinds their saddles and complexes (by up to 26 kJ/mol, or 39%, in a few tests in MP2).", "thermal_terms": "Ideal gases at 1 bar, of rigid rotors with unscaled harmonic vibrations, each in one conformer. The entropy of modes under about 100 cm⁻¹ is damped by Grimme's formula. All the methods share these terms.", "rates": "Transition-state theory from the free reactants over each saddle, with Eckart's tunnelling. That is in series with their meeting, as hard spheres 5 Å across, and with the products' parting, by detailed balance with such a meeting (or for a single product, with its falling apart at kT/h). They're forward rates, in the limit of high pressure, with any complex in a steady state. An error of 10 kJ/mol changes one eightfold at 300 °C. The shared entropies' error can be tenfold too, and isn't in the spread."}, "known_errors": ["Against measurements on small molecules, ωB97M-V missed three of our five marks. Its reaction enthalpies are off by 7 kJ/mol on average (8%) in 27 cases with no transition metal, which passed, and by 20 (24%) in 14 with one, which missed. Its 16 rates of abstraction are off threefold on average, which passed. Its 12 other rates are off twentyfold, and their changes between like cases by 106%, which missed. The worst are its only two of transition metals: Ti(NMe2)4 with NH3 is ten million times too slow, for no known reason, and Fe(CO)4 with H2, which changes spin, 20,000 times too fast. Its 20 activation energies are off by 7 kJ/mol (42%), which missed. In that order CCSD(T), which lacks that Ti case, is off by 6%, 16%, elevenfold, eightfold and 21%. Four more cases have no calculated rate. Nearly all the rates are of silanes and germanes, and none is of Mo, W, Ru, Rh or Ir, nor of an exchange between centres, a silylation, an addition to an oxo or a transfer of O.", "In 47 random cases with a rate, most of them small, a separate search from other random starts gave one over ten times higher in 1 (2%), by 300,000 times, and over ten times lower in 2.", "DFT refines only the potential's lowest saddle for a stage, unless that fails. "], "molecules": {"TiCl4": {"spin": "singlet", "reacting_bonds": ["Ti–Cl 2.16 Å, order 1.20"], "dipole_D": 0.0, "symmetry_number": 12}, "SiH3N(CH3)2": {"spin": "singlet", "reacting_bonds": ["Si–N 1.72 Å, order 1.11"], "charges_e": ["Si +0.34"], "dipole_D": 1.06, "symmetry_number": 1}, "Ti(N(CH3)2)Cl3": {"spin": "singlet", "reacting_bonds": ["Ti–N 1.81 Å, order 1.24"], "dipole_D": 4.41, "symmetry_number": 1}, "SiH3Cl": {"spin": "singlet", "reacting_bonds": ["Si–Cl 2.05 Å, order 1.13"], "charges_e": ["Si +0.34"], "dipole_D": 1.34, "symmetry_number": 3}}, "reaction_enthalpy_at_298_K_kJ_mol": {"ωB97M-V": -15.6, "PW6B95-D3(BJ)": -13.5, "PBE0-D3(BJ)": -14.6, "r²SCAN-D4": -11.3, "CCSD(T)": -19.8, "range": "8.5 kJ/mol, 57% of their mean size", "signs": "agree"}, "of_which_zero_point_kJ_mol": -1.0, "reaction_entropy_at_298_K_J_mol_K": 5.4, "ωB97M-V_reaction_free_energy_at_1_bar_kJ_mol": {"100 °C": -17.3, "200 °C": -17.3, "300 °C": -17.3, "400 °C": -17.3}, "paths": [{"whole_spin": "singlet", "tries": 128, "path": "The lowest found. A lower one may exist.", "stages": [{"saddle_between": "the reactants' complex and the products' complex, by descents on the potential, whose saddle is like this one", "imaginary_mode_cm-1": "134i", "enthalpy_over_the_free_reactants_at_298_K_kJ_mol": {"ωB97M-V": 31.2, "PW6B95-D3(BJ)": 27.1, "PBE0-D3(BJ)": 27.1, "r²SCAN-D4": 34.5, "CCSD(T)": 30.9, "range": "7.4 kJ/mol, 25% of their mean size", "signs": "agree"}, "of_which_zero_point_kJ_mol": 7.7, "entropy_at_298_K_J_mol_K": -192.1, "parting": ["Ti–Cl 2.48 Å, order 0.56", "Si–N 2.03 Å, order 0.57"], "forming": ["Ti–N 2.02 Å, order 0.72", "Si–Cl 2.26 Å, order 0.69"], "charge_on_the_first_reactants_atoms_e": -0.07, "structure_Å": "Ti 0.00 0.00 0.00; Cl -1.37 -0.94 -1.45; Cl -1.50 0.33 1.57; Cl 1.35 1.68 1.23; Cl 1.41 -1.60 0.38; C 0.99 0.71 -2.72; H 0.06 0.51 -3.27; H 1.55 -0.23 -2.61; H 1.61 1.42 -3.30; N 0.71 1.28 -1.40; C -0.29 2.37 -1.51; H -0.49 2.81 -0.52; H -1.23 1.98 -1.93; H 0.10 3.16 -2.17; Si 2.47 2.02 -0.71; H 3.48 2.73 0.13; H 2.31 3.04 -1.79; H 3.16 0.77 -1.11"}], "lowest_complexes_found": [{"what": "the reactants' complex", "enthalpy_over_the_free_reactants_at_298_K_kJ_mol": {"ωB97M-V": -47.0, "PW6B95-D3(BJ)": -47.4, "PBE0-D3(BJ)": -43.7, "r²SCAN-D4": -38.1, "range": "9.3 kJ/mol, 21% of their mean size", "signs": "agree"}, "entropy_at_298_K_J_mol_K": -182.8, "parting": ["Ti–Cl 2.22 Å, order 1.05", "Si–N 1.80 Å, order 0.83"], "forming": ["Ti–N 2.33 Å, order 0.37", "Si–Cl 3.16 Å, order 0.05"], "charge_on_the_first_reactants_atoms_e": -0.16}]}], "rates": {"°C": [100, 200, 300, 400], "log10_rate_constant_cm3_per_molecule_and_s": {"ωB97M-V": [-20.8, -19.7, -19.0, -18.4], "PW6B95-D3(BJ)": [-20.3, -19.3, -18.6, -18.1], "PBE0-D3(BJ)": [-20.3, -19.3, -18.6, -18.1], "r²SCAN-D4": [-21.3, -20.1, -19.3, -18.7], "CCSD(T)": [-20.8, -19.7, -19.0, -18.4], "range": [1.0, 0.8, 0.7, 0.6]}, "ωB97M-V_log10_chance_per_collision": [-11.3, -10.3, -9.6, -9.0], "ωB97M-V_limited_at_300_°C_by": "a saddle", "ωB97M-V_tunnelling_factor_at_the_highest_saddle": [1.0, 1.0, 1.0, 1.0]}, "run_times": ["search over shapes, conformers and spins, with the learned potential OrbMol-v2, 4 runs (5 to 13 atoms): 12 to 34 s each on 4 vCPUs (AMD EPYC, Intel Xeon).", "ωB97X-D3(BJ) relaxations and vibrations, and single points in four functionals, in PySCF, 2 runs (5 to 13 atoms): 186 to 656 s each on 8 vCPUs (AMD EPYC).", "ωB97X-D3(BJ) relaxations and vibrations, and single points in four functionals, in PySCF, 2 runs (5 to 13 atoms): 37 to 245 s each on 4 vCPUs (AMD EPYC).", "search for a reaction's path, with the learned potential OrbMol-v2, 2 runs (18 atoms): 379 to 444 s each on 16 vCPUs (AMD EPYC).", "ωB97X-D3(BJ) saddle search and vibrations, and single points in four functionals, in PySCF (18 atoms): 1,464 s on 16 vCPUs (AMD EPYC).", "ωB97X-D3(BJ) relaxation of a complex, its vibrations, and single points in four functionals, in PySCF (18 atoms): 1,694 s on 16 vCPUs (AMD EPYC).", "CCSD(T) in a triple-zeta basis, and MP2 in that and a quadruple-zeta one, in PySCF (18 atoms): 6,917 s on 32 vCPUs (AMD EPYC).", "CCSD(T) in a triple-zeta basis, and MP2 in that and a quadruple-zeta one, in PySCF, 2 runs (5 to 13 atoms): 349 to 423 s each on 8 vCPUs (AMD EPYC).", "CCSD(T) in a triple-zeta basis, and MP2 in that and a quadruple-zeta one, in PySCF (13 atoms): 3,004 s on 16 vCPUs (AMD EPYC).", "CCSD(T) in a triple-zeta basis, and MP2 in that and a quadruple-zeta one, in PySCF (5 atoms): 24 s on 4 vCPUs (AMD EPYC)."]}